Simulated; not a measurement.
{"formula": "Y5Rh5Ga", "space_group": "Cmcm", "property": "Bader charges", "method": {"name": "r²SCAN, with Bader's analysis of the density", "program": "our DFT code", "known_error": "In our tests on over 100 crystals, our DFT code's and VASP's mean charges of an element differed by 0.01 e in the median, and by about 0.3 e at most, in perchlorates, where our DFT code's match a calculation with all the electrons."}, "notes": ["Sites are numbered by element in the order of the structure's list, and are given only where an element's atoms differ by 0.05 e or more.", "A Bader charge is not an oxidation state: in a salt it's usually smaller, and in an alloy it also counts how the atoms share the space.", "Our own script averages the atoms' charges, and gives any maximum of the density on a bond between two like atoms of a non-metal or metalloid to those atoms.", "Electrons between the atoms, as in an electride, count as an atom's unless the density has a maximum there."], "structure": {"cell": {"a": 4.005, "b": 10.506, "c": 21.718}, "sites": [["Y", "4c", 0, 0.3088, 0.25], ["Y", "8f", 0, 0.0226, 0.1579], ["Y", "8f", 0, 0.3, 0.067], ["Rh", "4c", 0, 0.5844, 0.25], ["Rh", "8f", 0, 0.2549, 0.6541], ["Rh", "8f", 0, 0.4135, 0.5542], ["Ga", "4a", 0, 0, 0]], "relaxed_in": "r²SCAN", "starting_structure": "a guess, made by putting other elements into another crystal's structure, and relaxing or resizing it with learned potentials"}, "values": {"mean_charges_e": {"Y": 1.61, "Rh": -1.61, "Ga": 0.01}, "charges_of_unlike_sites_e": {"Rh1": -1.72, "Rh2": -1.75, "Rh3": -1.42}, "mean_basin_volumes_Å3": {"Y": 15.9, "Rh": 26.3, "Ga": 17.5}}, "ground_state": {"method": "r²SCAN", "program": "our DFT code", "energy_above_hull_meV_per_atom": 37, "magnetic_order": "none"}, "run_times": {"this_property": ["Our DFT code, r²SCAN single point with Bader charges (22 atoms, 192 k-points): 20 s on 16 vCPUs (AMD EPYC)."]}}